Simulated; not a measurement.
{"series": "Adsorption of the hydrogen halides on bare monoclinic WO₃(001)", "what_changes": "the halogen", "about": "These values are gathered from the members' own records, and the series may have further members that aren't given here. A pair of members is compared in the methods that have both. The methods disagree on it if two put it in opposite orders, each by more than any stated margin, and it's otherwise too close to tell if one is within that margin. Signs are counted likewise. A percentage is null where the mean size is within the margin. Agreement between methods doesn't show that they're right.", "quantities": [{"quantity": "adsorption energy, in eV", "methods_and_checks": ["Plane-wave PAW DFT, with one adsorbate in a periodic slab's cell. A learned potential proposed the poses, r²SCAN+rVV10 relaxed the best, and the other functionals took its lowest structure, which they relaxed again on metals and left as it was elsewhere, so another form may be lower in them. Each value is for the lowest structure found in which the adsorbate stays whole, counted from the clean slab and the free adsorbate, and is negative for binding. A member that reacted in every start, or in effect in its lowest structure, is missing. Reactions weren't searched for and no barrier was calculated, so a member with no remark on a lower product may be only metastable too. Members can also differ in their cell, as each one's coverage shows, and unlike surfaces in their slab's thickness and in how fully they're ended."], "members": [{"member": "HF", "note": "0.9 per nm²; F bonded to the surface's W at 2.33 Å, hydrogen-bonded; its class is unchecked against measurements", "r²SCAN+rVV10": -0.85, "rev-vdW-DF2": -0.69, "RPBE-D3": -0.37, "HSE06-D3": -0.54, "ωB97M-V": -0.73}, {"member": "HCl", "note": "0.9 per nm²; Cl bonded to the surface's W at 2.84 Å, hydrogen-bonded; its class is unchecked against measurements", "r²SCAN+rVV10": -0.65, "rev-vdW-DF2": -0.54, "RPBE-D3": -0.38, "HSE06-D3": -0.56, "ωB97M-V": -0.53}, {"member": "HBr", "note": "0.9 per nm²; Br bonded to the surface's W at 3.00 Å, hydrogen-bonded; the search also met a lower product of a reaction, at -0.76 eV in r²SCAN+rVV10; its class is unchecked against measurements", "r²SCAN+rVV10": -0.61, "rev-vdW-DF2": -0.51, "RPBE-D3": -0.39, "HSE06-D3": -0.57, "ωB97M-V": -0.49}], "agreement": {"margin": 0.05, "all methods": {"on_each_member's_sign": {"agree": 3, "disagree": 0}, "on_each_pair's_order": {"agree": 0, "disagree": 0, "too_close_to_tell": 3}}, "rev-vdW-DF2 against r²SCAN+rVV10": {"on_each_member's_sign": {"agree": 3, "disagree": 0}, "on_each_pair's_order": {"agree": 2, "disagree": 0, "too_close_to_tell": 1}, "mean_difference": 0.123, "mean_absolute_difference_as_percent_of_the_mean_size": 17.5, "mean_absolute_difference_in_changes_between_members_as_percent_of_their_mean_size": 25.0}, "RPBE-D3 against r²SCAN+rVV10": {"on_each_member's_sign": {"agree": 3, "disagree": 0}, "on_each_pair's_order": {"agree": 0, "disagree": 0, "too_close_to_tell": 3}, "mean_difference": 0.323, "mean_absolute_difference_as_percent_of_the_mean_size": 46.0, "mean_absolute_difference_in_changes_between_members_as_percent_of_their_mean_size": 108.3}, "HSE06-D3 against r²SCAN+rVV10": {"on_each_member's_sign": {"agree": 3, "disagree": 0}, "on_each_pair's_order": {"agree": 0, "disagree": 0, "too_close_to_tell": 3}, "mean_difference": 0.147, "mean_absolute_difference_as_percent_of_the_mean_size": 20.9, "mean_absolute_difference_in_changes_between_members_as_percent_of_their_mean_size": 112.5}, "ωB97M-V against r²SCAN+rVV10": {"on_each_member's_sign": {"agree": 3, "disagree": 0}, "on_each_pair's_order": {"agree": 2, "disagree": 0, "too_close_to_tell": 1}, "mean_difference": 0.12, "mean_absolute_difference_as_percent_of_the_mean_size": 17.1, "mean_absolute_difference_in_changes_between_members_as_percent_of_their_mean_size": 0.0}}}]}